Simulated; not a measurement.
{"series": "On ScF₃(100) at its sixfold site, one Sc atom takes one py after another", "what_changes": "their number", "about": "These values are gathered from the members' own records, and the series may have further members that aren't given here. A pair of members is compared in the methods that have both. The methods disagree on it if two put it in opposite orders, each by more than any stated margin, and it's otherwise too close to tell if one is within that margin. Signs are counted likewise. A percentage is null where the mean size is within the margin. Agreement between methods doesn't show that they're right.", "quantities": [{"quantity": "the energy to take up the last ligand, in eV", "methods_and_checks": ["A model of a step in thermal atomic layer etching. Materials and reagents are varied systematically, so this pair needn't be a known or workable etch. Each value is the energy of its equation's right side less the left, so a large positive one is a very unfavourable step. What isn't in square brackets is a gas. Each gas is the one written molecule, though some would condense or form dimers, as those of Al and Ga do strongly. Plane-wave PAW DFT, with no zero-point terms. Learned potentials proposed the structures, r²SCAN+rVV10 converged them, and any other method is a single point on those. RPBE has no dispersion term, so can put a state that dispersion binds, as it does a large adsorbed molecule, far too high. This sort of step hasn't been checked against measurements on surfaces. With two or more ligands on the atom, one search alone can miss a far lower form. "], "members": [{"member": "1", "note": "[surface] + pyridine → [Sc with 1 py]. With 1 py, 1 of the surface's own F has gone to a new site, and that state's energy includes this, on which the methods can differ much. py is pyridine. By a learned potential, the surface with 1 py on its Sc atom is metastable by about 0.5 eV. Its own record lists a doubt.", "r²SCAN+rVV10": -1.46, "HSE06-D3(BJ)": -1.37, "rev-vdW-DF2": -1.22, "RPBE": -0.18, "ωB97M-V": -1.48}, {"member": "2", "note": "[Sc with 1 py] + pyridine → [Sc with 2 py]. With 1 py, 1 of the surface's own F has gone to a new site, and that state's energy includes this, on which the methods can differ much. With 2 py, 1 of the surface's own F has gone to a new site, and that state's energy includes this, on which the methods can differ much. py is pyridine. By a learned potential, the surface with 2 py on its Sc atom is metastable by about 0.6 eV. Its own record lists a doubt.", "r²SCAN+rVV10": -1.29, "HSE06-D3(BJ)": -1.2, "rev-vdW-DF2": -1.04, "RPBE": 0.11, "ωB97M-V": -1.28}], "agreement": {"margin": 0.03, "all methods but RPBE": {"on_each_member's_sign": {"agree": 2, "disagree": 0}, "on_each_pair's_order": {"agree": 1, "disagree": 0}}, "all methods": {"on_each_member's_sign": {"agree": 1, "disagree": 1}, "on_each_pair's_order": {"agree": 1, "disagree": 0}}, "HSE06-D3(BJ) against r²SCAN+rVV10": {"on_each_member's_sign": {"agree": 2, "disagree": 0}, "on_each_pair's_order": {"agree": 1, "disagree": 0}, "mean_difference": 0.09, "mean_absolute_difference_as_percent_of_the_mean_size": 6.5, "mean_absolute_difference_in_changes_between_members_as_percent_of_their_mean_size": 0.0}, "rev-vdW-DF2 against r²SCAN+rVV10": {"on_each_member's_sign": {"agree": 2, "disagree": 0}, "on_each_pair's_order": {"agree": 1, "disagree": 0}, "mean_difference": 0.245, "mean_absolute_difference_as_percent_of_the_mean_size": 17.8, "mean_absolute_difference_in_changes_between_members_as_percent_of_their_mean_size": 5.9}, "ωB97M-V against r²SCAN+rVV10": {"on_each_member's_sign": {"agree": 2, "disagree": 0}, "on_each_pair's_order": {"agree": 1, "disagree": 0}, "mean_difference": -0.005, "mean_absolute_difference_as_percent_of_the_mean_size": 1.1, "mean_absolute_difference_in_changes_between_members_as_percent_of_their_mean_size": 17.6}, "RPBE against r²SCAN+rVV10": {"on_each_member's_sign": {"agree": 1, "disagree": 1}, "on_each_pair's_order": {"agree": 1, "disagree": 0}, "mean_difference": 1.34, "mean_absolute_difference_as_percent_of_the_mean_size": 97.5, "mean_absolute_difference_in_changes_between_members_as_percent_of_their_mean_size": 70.6}}}, {"quantity": "the energy for the atom to leave with its ligands, in eV", "methods_and_checks": ["A model of a step in thermal atomic layer etching. Materials and reagents are varied systematically, so this pair needn't be a known or workable etch. Each value is the energy of its equation's right side less the left, so a large positive one is a very unfavourable step. What isn't in square brackets is a gas. Each gas is the one written molecule, though some would condense or form dimers, as those of Al and Ga do strongly. Plane-wave PAW DFT, with no zero-point terms. Learned potentials proposed the structures, r²SCAN+rVV10 converged them, and any other method is a single point on those. RPBE has no dispersion term, so can put a state that dispersion binds, as it does a large adsorbed molecule, far too high. This sort of step hasn't been checked against measurements on surfaces. With two or more ligands on the atom, one search alone can miss a far lower form. "], "members": [{"member": "1", "note": "[Sc with 1 py] → [vacancy] + ScF₃(py). With 1 py, 1 of the surface's own F has gone to a new site, and that state's energy includes this, on which the methods can differ much. By a learned potential, the surface with 1 py on its Sc atom is metastable by about 0.5 eV. Its own record lists a doubt.", "r²SCAN+rVV10": 4.42, "HSE06-D3(BJ)": 4.86, "rev-vdW-DF2": 4.03, "RPBE": 3.13, "ωB97M-V": 4.48}, {"member": "2", "note": "[Sc with 2 py] → [vacancy] + ScF₃(py)₂. With 2 py, 1 of the surface's own F has gone to a new site, and that state's energy includes this, on which the methods can differ much. By a learned potential, the surface with 2 py on its Sc atom is metastable by about 0.6 eV. Its own record lists a doubt.", "r²SCAN+rVV10": 4.61, "HSE06-D3(BJ)": 5.03, "rev-vdW-DF2": 4.11, "RPBE": 2.4, "ωB97M-V": 4.67}], "agreement": {"margin": 0.03, "all methods but RPBE": {"on_each_member's_sign": {"agree": 2, "disagree": 0}, "on_each_pair's_order": {"agree": 1, "disagree": 0}}, "all methods": {"on_each_member's_sign": {"agree": 2, "disagree": 0}, "on_each_pair's_order": {"agree": 0, "disagree": 1}}, "HSE06-D3(BJ) against r²SCAN+rVV10": {"on_each_member's_sign": {"agree": 2, "disagree": 0}, "on_each_pair's_order": {"agree": 1, "disagree": 0}, "mean_difference": 0.43, "mean_absolute_difference_as_percent_of_the_mean_size": 9.5, "mean_absolute_difference_in_changes_between_members_as_percent_of_their_mean_size": 10.5}, "rev-vdW-DF2 against r²SCAN+rVV10": {"on_each_member's_sign": {"agree": 2, "disagree": 0}, "on_each_pair's_order": {"agree": 1, "disagree": 0}, "mean_difference": -0.445, "mean_absolute_difference_as_percent_of_the_mean_size": 9.9, "mean_absolute_difference_in_changes_between_members_as_percent_of_their_mean_size": 57.9}, "ωB97M-V against r²SCAN+rVV10": {"on_each_member's_sign": {"agree": 2, "disagree": 0}, "on_each_pair's_order": {"agree": 1, "disagree": 0}, "mean_difference": 0.06, "mean_absolute_difference_as_percent_of_the_mean_size": 1.3, "mean_absolute_difference_in_changes_between_members_as_percent_of_their_mean_size": 0.0}, "RPBE against r²SCAN+rVV10": {"on_each_member's_sign": {"agree": 2, "disagree": 0}, "on_each_pair's_order": {"agree": 0, "disagree": 1}, "mean_difference": -1.75, "mean_absolute_difference_as_percent_of_the_mean_size": 38.8, "mean_absolute_difference_in_changes_between_members_as_percent_of_their_mean_size": 484.2}}}, {"quantity": "the energy of the whole removal from this site, in eV", "methods_and_checks": ["A model of a step in thermal atomic layer etching. Materials and reagents are varied systematically, so this pair needn't be a known or workable etch. Each value is the energy of its equation's right side less the left, so a large positive one is a very unfavourable step. What isn't in square brackets is a gas. Each gas is the one written molecule, though some would condense or form dimers, as those of Al and Ga do strongly. Plane-wave PAW DFT, with no zero-point terms. Learned potentials proposed the structures, r²SCAN+rVV10 converged them, and any other method is a single point on those. RPBE has no dispersion term, so can put a state that dispersion binds, as it does a large adsorbed molecule, far too high. This sort of step hasn't been checked against measurements on surfaces. With two or more ligands on the atom, one search alone can miss a far lower form. "], "members": [{"member": "1", "note": "[surface] + pyridine → [vacancy] + ScF₃(py). Its own record lists a doubt.", "r²SCAN+rVV10": 2.96, "HSE06-D3(BJ)": 3.49, "rev-vdW-DF2": 2.81, "RPBE": 2.95, "ωB97M-V": 3.0}, {"member": "2", "note": "[surface] + 2 pyridine → [vacancy] + ScF₃(py)₂. Its own record lists a doubt.", "r²SCAN+rVV10": 1.85, "HSE06-D3(BJ)": 2.46, "rev-vdW-DF2": 1.84, "RPBE": 2.33, "ωB97M-V": 1.91}], "agreement": {"margin": 0.03, "all methods but RPBE": {"on_each_member's_sign": {"agree": 2, "disagree": 0}, "on_each_pair's_order": {"agree": 1, "disagree": 0}}, "all methods": {"on_each_member's_sign": {"agree": 2, "disagree": 0}, "on_each_pair's_order": {"agree": 1, "disagree": 0}}, "HSE06-D3(BJ) against r²SCAN+rVV10": {"on_each_member's_sign": {"agree": 2, "disagree": 0}, "on_each_pair's_order": {"agree": 1, "disagree": 0}, "mean_difference": 0.57, "mean_absolute_difference_as_percent_of_the_mean_size": 23.7, "mean_absolute_difference_in_changes_between_members_as_percent_of_their_mean_size": 7.2}, "rev-vdW-DF2 against r²SCAN+rVV10": {"on_each_member's_sign": {"agree": 2, "disagree": 0}, "on_each_pair's_order": {"agree": 1, "disagree": 0}, "mean_difference": -0.08, "mean_absolute_difference_as_percent_of_the_mean_size": 3.3, "mean_absolute_difference_in_changes_between_members_as_percent_of_their_mean_size": 12.6}, "ωB97M-V against r²SCAN+rVV10": {"on_each_member's_sign": {"agree": 2, "disagree": 0}, "on_each_pair's_order": {"agree": 1, "disagree": 0}, "mean_difference": 0.05, "mean_absolute_difference_as_percent_of_the_mean_size": 2.1, "mean_absolute_difference_in_changes_between_members_as_percent_of_their_mean_size": 1.8}, "RPBE against r²SCAN+rVV10": {"on_each_member's_sign": {"agree": 2, "disagree": 0}, "on_each_pair's_order": {"agree": 1, "disagree": 0}, "mean_difference": 0.235, "mean_absolute_difference_as_percent_of_the_mean_size": 10.2, "mean_absolute_difference_in_changes_between_members_as_percent_of_their_mean_size": 44.1}}}, {"quantity": "the energy of the whole removal from the bulk crystal, in eV", "methods_and_checks": ["A model of a step in thermal atomic layer etching. Materials and reagents are varied systematically, so this pair needn't be a known or workable etch. Each value is the energy of its equation's right side less the left, so a large positive one is a very unfavourable step. What isn't in square brackets is a gas. Each gas is the one written molecule, though some would condense or form dimers, as those of Al and Ga do strongly. Plane-wave PAW DFT, with no zero-point terms. Learned potentials proposed the structures, r²SCAN+rVV10 converged them, and any other method is a single point on those. RPBE has no dispersion term, so can put a state that dispersion binds, as it does a large adsorbed molecule, far too high. This sort of step hasn't been checked against measurements on surfaces. With two or more ligands on the atom, one search alone can miss a far lower form. "], "members": [{"member": "1", "note": "[Sc's share of the crystal] + pyridine → ScF₃(py). Its own record lists a doubt.", "r²SCAN+rVV10": 2.15, "HSE06-D3(BJ)": 2.11, "rev-vdW-DF2": 1.73, "RPBE": 1.23, "ωB97M-V": 2.19}, {"member": "2", "note": "[Sc's share of the crystal] + 2 pyridine → ScF₃(py)₂. Its own record lists a doubt.", "r²SCAN+rVV10": 1.04, "HSE06-D3(BJ)": 1.08, "rev-vdW-DF2": 0.77, "RPBE": 0.61, "ωB97M-V": 1.1}], "agreement": {"margin": 0.03, "all methods but RPBE": {"on_each_member's_sign": {"agree": 2, "disagree": 0}, "on_each_pair's_order": {"agree": 1, "disagree": 0}}, "all methods": {"on_each_member's_sign": {"agree": 2, "disagree": 0}, "on_each_pair's_order": {"agree": 1, "disagree": 0}}, "HSE06-D3(BJ) against r²SCAN+rVV10": {"on_each_member's_sign": {"agree": 2, "disagree": 0}, "on_each_pair's_order": {"agree": 1, "disagree": 0}, "mean_difference": 0.0, "mean_absolute_difference_as_percent_of_the_mean_size": 2.5, "mean_absolute_difference_in_changes_between_members_as_percent_of_their_mean_size": 7.2}, "rev-vdW-DF2 against r²SCAN+rVV10": {"on_each_member's_sign": {"agree": 2, "disagree": 0}, "on_each_pair's_order": {"agree": 1, "disagree": 0}, "mean_difference": -0.345, "mean_absolute_difference_as_percent_of_the_mean_size": 21.6, "mean_absolute_difference_in_changes_between_members_as_percent_of_their_mean_size": 13.5}, "ωB97M-V against r²SCAN+rVV10": {"on_each_member's_sign": {"agree": 2, "disagree": 0}, "on_each_pair's_order": {"agree": 1, "disagree": 0}, "mean_difference": 0.05, "mean_absolute_difference_as_percent_of_the_mean_size": 3.1, "mean_absolute_difference_in_changes_between_members_as_percent_of_their_mean_size": 1.8}, "RPBE against r²SCAN+rVV10": {"on_each_member's_sign": {"agree": 2, "disagree": 0}, "on_each_pair's_order": {"agree": 1, "disagree": 0}, "mean_difference": -0.675, "mean_absolute_difference_as_percent_of_the_mean_size": 42.3, "mean_absolute_difference_in_changes_between_members_as_percent_of_their_mean_size": 44.1}}}]}